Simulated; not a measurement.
{"property": "segregation of a dopant, solute or vacancy to a planar fault", "host": "AlN", "host_structure": "wurtzite", "fault": "prismatic stacking fault on (1 1 -2 0), with a shift of 1/2[1 -1 0 1]", "guest": "Be on a site of Al, at a charge of −1", "series": ["Guests on sites of Al at the prismatic stacking fault on (1 1 -2 0), with a shift of 1/2[1 -1 0 1] in wurtzite AlN"], "definition": "A segregation energy is that of the cell with the guest at a site, less that with it at the reference, 11.8 Å from the fault's middle. A negative one means that the fault binds the guest. The cell has a uniform background of opposite charge, and no free carriers. The record is for this charge alone, which needn't be the stable one.", "method": "r²SCAN, with plane waves and PAW, in a fixed periodic cell of 240 sites, in which the faults lie 23 Å apart and the guest 10.0 Å from its images. The learned potential PET-MAD, which knows no charge, relaxed 24 starts, with the guest or its neighbours pushed off each site. r²SCAN relaxed every atom, from each ideal site, shaken and without symmetry. The plane waves faded out smoothly about a cutoff of 510 eV, with Gaussian smearing of 0.01 eV, and energies are taken to zero width. The k-mesh was 2×2×1, shifted off Γ. The DFT code's search for lower electronic states ran on each final structure, and included magnetic ones. HSE06 and PBEsol repeated the main sites as single points on r²SCAN's structures, at 480 and 480 eV. The structures were scaled by 1.002 for PBEsol, which brings the pure host to that functional's own volume. There is no spin–orbit coupling, and no vibration or temperature. Neighbours are listed out to 2.30 Å, or to 1.22 times the nearest one's distance if that is more.", "known_errors": "No segregation energy has been checked against a measurement. Wider or longer cells moved ten guests' energies by 0.003 eV (3%) on average, and at most by 0.019. A search with about three times the starts, and harder shakes, changed one of 32 cases drawn at random by over 0.01 eV: an interstitial H, by 0.08. None of those guests had a lone pair.", "segregation_energy_on_the_site_nearest_the_fault's_middle_eV": {"r2SCAN": -0.157, "HSE06": -0.151, "PBEsol": -0.124}, "agreement": "The methods agree on the sign. They span 0.033, or 23% of their mean size.", "sites": [{"height_ang": -0.9, "segregation_energy_eV": {"r2SCAN": -0.157, "HSE06": -0.151, "PBEsol": -0.124}, "r2SCAN": {"without_the_guest": {"neighbours_ang": "1 N at 1.863, 2 N at 1.898, 1 N at 1.947", "bader_charge_e": 2.49}, "neighbours_ang": "1 N at 1.788, 1 N at 1.806, 1 N at 1.879, 1 N at 1.927", "move_off_the_site_ang": 0.05, "bader_charge_e": 1.73, "gap_on_a_mesh_that_misses_the_band_edges_eV": 4.83}}, {"height_ang": -2.42, "segregation_energy_eV": {"r2SCAN": -0.002, "HSE06": -0.004, "PBEsol": -0.008}, "r2SCAN": {"without_the_guest": {"neighbours_ang": "1 N at 1.845, 1 N at 1.879, 2 N at 1.895", "bader_charge_e": 2.5}, "neighbours_ang": "1 N at 1.760, 2 N at 1.819, 1 N at 1.878", "move_off_the_site_ang": 0.03, "bader_charge_e": 1.74, "gap_on_a_mesh_that_misses_the_band_edges_eV": 4.91}}, {"height_ang": -3.98, "segregation_energy_eV": {"r2SCAN": -0.005}, "r2SCAN": {"without_the_guest": {"neighbours_ang": "3 N at 1.889, 1 N at 1.899", "bader_charge_e": 2.5}, "neighbours_ang": "1 N at 1.822, 1 N at 1.836, 2 N at 1.844", "move_off_the_site_ang": 0.02, "bader_charge_e": 1.74, "gap_on_a_mesh_that_misses_the_band_edges_eV": 4.97}}, {"height_ang": -5.53, "segregation_energy_eV": {"r2SCAN": 0.006}, "r2SCAN": {"without_the_guest": {"neighbours_ang": "3 N at 1.888, 1 N at 1.900", "bader_charge_e": 2.5}, "neighbours_ang": "1 N at 1.826, 1 N at 1.834, 2 N at 1.841", "move_off_the_site_ang": 0.02, "bader_charge_e": 1.74, "gap_on_a_mesh_that_misses_the_band_edges_eV": 4.91}}, {"height_ang": -10.19, "segregation_energy_eV": {"r2SCAN": 0.0}, "r2SCAN": {"without_the_guest": {"neighbours_ang": "3 N at 1.888, 1 N at 1.900", "bader_charge_e": 2.5}, "neighbours_ang": "1 N at 1.825, 3 N at 1.840", "move_off_the_site_ang": 0.02, "bader_charge_e": 1.74, "gap_on_a_mesh_that_misses_the_band_edges_eV": 4.79}}, {"height_ang": 11.75, "role": "the reference", "stands_at_eV": 0.0, "r2SCAN": {"without_the_guest": {"neighbours_ang": "3 N at 1.888, 1 N at 1.900", "bader_charge_e": 2.5}, "neighbours_ang": "1 N at 1.825, 3 N at 1.840", "move_off_the_site_ang": 0.02, "bader_charge_e": 1.73, "gap_on_a_mesh_that_misses_the_band_edges_eV": 4.78}}], "clean_fault_r2SCAN": {"energy_mJ_per_m2": 1136, "expansion_along_the_normal_ang": 0.19, "volume_for_each_site_ang3": 10.49}, "perfect_crystal_r2SCAN": {"space_group": "P6_3mc (186)", "unstrained_cell_to_which_the_indices_refer": {"a_ang": 3.107, "b_ang": 3.107, "c_ang": 4.979, "alpha": 90.0, "beta": 90.0, "gamma": 120.0}, "bulk_modulus_at_fixed_shape_and_sites_GPa": 211, "unstrained_gap_eV": 4.91}, "structures_r2SCAN": {"about": "The atoms are those nearest the guest, in Å from it, with z along the fault's normal.", "cell_ang": [[9.958, 0.0, 0.0], [0.0, 10.763, 0.0], [-2.489, 0.0, 23.493]], "at_a_height_of_-0.9_ang": ["Be 0.000 0.000 0.000", "N 0.601 0.870 -1.442", "N -1.805 0.078 0.015", "N 0.617 0.124 1.771", "N 0.634 -1.820 0.008", "Al 0.039 -1.687 1.763", "Al -2.414 -1.736 0.009", "Al -2.418 0.930 -1.476", "Al -2.409 0.041 1.791", "Al 0.034 0.014 -3.004", "Al 0.035 2.645 -1.462", "Al 2.474 0.930 -1.466", "Al 2.503 -1.742 0.012", "Al 0.036 -2.665 -1.487", "Al 2.491 0.047 1.790", "N 3.156 0.094 0.017", "N -1.857 -1.823 1.823", "Al 0.038 0.948 3.299"], "at_the_reference": ["Be 0.000 0.000 0.000", "N -1.825 0.000 0.000", "N 0.596 -1.739 0.000", "N 0.596 0.873 1.507", "N 0.596 0.873 -1.507", "Al -2.422 0.883 1.525", "Al -2.422 0.883 -1.525", "Al -2.422 -1.764 0.000", "Al 2.474 0.884 1.525", "Al 2.474 0.884 -1.525", "Al 2.474 -1.764 0.000", "Al 0.030 0.002 -3.055", "Al 0.030 0.002 3.055", "Al 0.031 -2.654 -1.525", "Al 0.031 -2.654 1.525", "Al 0.031 2.652 -1.529", "Al 0.031 2.652 1.529", "N 3.135 0.000 0.000"]}, "run_times": ["r²SCAN relaxation of the perfect crystal, in the DFT code (4 atoms): 10 s on 8 vCPUs (AMD EPYC).", "a search of a boundary's structures on the learned potential PET-MAD (60 atoms): 63 s on 16 vCPUs (AMD EPYC).", "r²SCAN relaxation of a fault, with single points of it and of the perfect crystal, in the DFT code (60 atoms): 410 s on 16 vCPUs (AMD EPYC).", "a search of a guest's sites and forms on the learned potential PET-MAD (240 atoms): 165 s on 16 vCPUs (AMD EPYC).", "r²SCAN runs of the wide cell without a guest, in the DFT code, 2 runs (240 atoms): 21 to 88 s each on 16 vCPUs (AMD EPYC).", "r²SCAN relaxation and single point of a guest at one site, in the DFT code, 6 runs (240 atoms): 134 to 526 s each on 16 vCPUs (AMD EPYC, Intel Xeon, Intel Xeon 6975P-C).", "HSE06 single points on r²SCAN's structures, in the DFT code (240 atoms): 53 s on one H100.", "PBEsol search for the perfect crystal's volume, in the DFT code (4 atoms): 4 s on 8 vCPUs (AMD EPYC).", "PBEsol single points on r²SCAN's structures, in the DFT code, 3 runs (240 atoms): 88 to 116 s each on 16 vCPUs (Intel Xeon, Intel Xeon 6975P-C)."]}